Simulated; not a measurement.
{"formula": "Zr5Te8", "space_group": "C2/m", "property": "orbital make-up of the electronic states", "method": {"name": "r²SCAN+rVV10, with Löwdin's projections of the states", "program": "our DFT code", "known_error": "In our tests on 61 crystals, our DFT code and VASP agreed within 0.05 eV on a centre and 1 point on a share nine times in ten, but another choice of orbitals often changes a share by 10 to 60% of itself, and typically moves a centre by 0.1 eV, or by 0.3 for an early metal's d and 0.7 for a metal's p."}, "notes": ["Our DFT code projects the states on free atoms' orbitals, made orthogonal by Löwdin's method, and our own script averages over energy, so counts and shares are approximate.", "A shell's centre is the mean energy of the middle 80% of its filled states, over all its element's atoms, and its marks are the means around their 10% and 90% points. Its count includes its share of the bonds, so a formally empty shell has one too.", "Energies are from the Fermi level, and states are counted down to −17 eV. A shell may have gaps between its marks, so its centre is a mean and needn't be a level. Weight in a distant band can pull a mark far out, and the centre too.", "Densities of states are of both spins, and are converged to about 5%, except beside narrow peaks and in dips. Those at the Fermi level are averaged over about 0.1 eV, so beside a steep edge they take in its tail.", "The rest of the states lies in shells that aren't named, such as most elements' outer s, or in no orbital, as between the atoms. Most metals' empty p shells aren't projected on, so their neighbours' counts and shares take in part of that weight.", "These states are calculated without spin–orbit coupling, which would split Te 5p."], "structure": {"cell": {"a": 13.466, "b": 8.057, "c": 9.659, "beta": 133.83}, "sites": [["Zr", "2a", 0, 0, 0], ["Zr", "4h", 0, 0.2675, 0.5], ["Zr", "4i", 0.2503, 0, 0.0132], ["Te", "4i", 0.0475, 0, 0.3413], ["Te", "4i", 0.4513, 0, 0.6706], ["Te", "8j", 0.2037, 0.2603, 0.1726]], "relaxed_in": "r²SCAN+rVV10", "starting_structure": "a guess, made by putting other elements into another crystal's structure, and relaxing or resizing it with learned potentials"}, "values": {"filled_shells": {"Zr 4d": {"electrons_per_atom": 3.0, "centre_eV": -2.91, "lower_mark_eV": null, "upper_mark_eV": -0.4}, "Te 5s": {"electrons_per_atom": 1.8, "centre_eV": -11.76, "lower_mark_eV": -12.4, "upper_mark_eV": -9.7}, "Te 5p": {"electrons_per_atom": 4.4, "centre_eV": -3.4, "lower_mark_eV": -5.0, "upper_mark_eV": -1.8}}, "states_at_the_fermi_level_per_eV_per_atom": 0.44, "mean_states_per_eV_per_atom_in_ranges_from_the_fermi_level": {"−1.5 to 0 eV": 0.27, "−0.3 to 0 eV": 0.35, "0 to 0.3 eV": 0.6, "0 to 1.5 eV": 0.79}, "shares_at_the_fermi_level_percent": {"Zr 4d": 81, "Te 5p": 13, "Te 5s": 1, "the rest": 5}, "states_at_the_fermi_level_per_eV_per_atom_of_its_element": {"Zr 4d": 0.93, "Te 5s": 0.005, "Te 5p": 0.095}}, "ground_state": {"method": "r²SCAN+rVV10", "program": "our DFT code", "energy_above_hull_meV_per_atom": 0, "magnetic_order": "none"}, "notes_on_the_results": {"notes": ["Part of Zr 4d lies far down, among the s bands, which pull its lower mark down to −7.4 eV, so that isn't given as a value.", "Within 1.5 eV of the Fermi level the density of states, per eV and atom and averaged over about 0.1 eV, is highest (1.21) at +0.90 eV. Within 1.5 eV of the Fermi level it is lowest (0.10) at −1.10 eV."]}, "run_times": {"this_property": ["Our DFT code, r²SCAN+rVV10 single point with density of states (13 atoms, 6×6×6 k-mesh, 11×11×11 k-mesh for the density of states): 66 s on 16 vCPUs (AMD EPYC)."]}}